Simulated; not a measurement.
{"series": "The (110) films of Os2Al3 (Os2Al3 type)", "what_changes": "the thickness", "about": "These values are gathered from the members' own records, and the series may have further members that aren't given here. A pair of members is compared in the methods that have both. The methods disagree on it if two put it in opposite orders, each by more than any stated margin, and it's otherwise too close to tell if one is within that margin. Signs are counted likewise. A percentage is null where the mean size is within the margin. Agreement between methods doesn't show that they're right.", "quantities": [{"quantity": "the ballistic conductance per area along [1-10], in 1/(fΩ m²)", "methods_and_checks": [{"for": ["0.22 nm, of Al3Os2"], "about": "Plane-wave DFT in VASP, for perfect, free-standing cuts through the crystal, relaxed in r²SCAN in their shortest repeat, and scaled to each other method's lattice. Sizes are nominal. The ballistic conductance counts the open channels at 300 K, and isn't a resistivity. It hasn't been checked against measurements."}, {"for": ["0.44 nm, of Al6Os4", "0.66 nm, of Al9Os6", "0.88 nm, of Al12Os8", "1.10 nm, of Al15Os10", "1.32 nm, of Al18Os12", "1.76 nm, of Al24Os16", "2.20 nm, of Al30Os20"], "about": "Plane-wave DFT in VASP, for perfect, free-standing cuts through the crystal, relaxed in r²SCAN in their shortest repeat, and scaled to each other method's lattice. PBEsol+SOC has spin–orbit coupling. Sizes are nominal. The ballistic conductance counts the open channels at 300 K, and isn't a resistivity. It hasn't been checked against measurements."}], "members": [{"member": "0.22 nm, of Al3Os2", "note": "It has moments in r²SCAN, unlike the bulk in these runs. r²SCAN tends to overestimate a metal's moments, so they may be too large or spurious.", "r²SCAN": 1.15, "PBEsol": 1.15, "RPBE": 1.16}, {"member": "0.44 nm, of Al6Os4", "r²SCAN": 0.365, "PBEsol": 0.436, "RPBE": 0.386, "PBEsol+SOC": 0.396}, {"member": "0.66 nm, of Al9Os6", "r²SCAN": 0.818, "PBEsol": 0.831, "RPBE": 0.786, "PBEsol+SOC": 0.591}, {"member": "0.88 nm, of Al12Os8", "r²SCAN": 0.723, "PBEsol": 0.729, "RPBE": 0.698, "PBEsol+SOC": 0.552}, {"member": "1.10 nm, of Al15Os10", "r²SCAN": 0.553, "PBEsol": 0.569, "RPBE": 0.548, "PBEsol+SOC": 0.503}, {"member": "1.32 nm, of Al18Os12", "r²SCAN": 0.582, "PBEsol": 0.554, "RPBE": 0.549, "PBEsol+SOC": 0.493}, {"member": "1.76 nm, of Al24Os16", "r²SCAN": 0.536, "PBEsol": 0.549, "RPBE": 0.525, "PBEsol+SOC": 0.482}, {"member": "2.20 nm, of Al30Os20", "r²SCAN": 0.503, "PBEsol": 0.516, "RPBE": 0.494, "PBEsol+SOC": 0.464}], "agreement": {"margin": 0.02, "all methods": {"on_each_member's_sign": {"agree": 8, "disagree": 0}, "on_each_pair's_order": {"agree": 24, "disagree": 0, "too_close_to_tell": 4}}, "PBEsol against r²SCAN": {"on_each_member's_sign": {"agree": 8, "disagree": 0}, "on_each_pair's_order": {"agree": 25, "disagree": 0, "too_close_to_tell": 3}, "mean_difference": 0.013, "mean_absolute_difference_as_percent_of_the_mean_size": 3.1, "mean_absolute_difference_in_changes_between_members_as_percent_of_their_mean_size": 10.4}, "RPBE against r²SCAN": {"on_each_member's_sign": {"agree": 8, "disagree": 0}, "on_each_pair's_order": {"agree": 26, "disagree": 0, "too_close_to_tell": 2}, "mean_difference": -0.0105, "mean_absolute_difference_as_percent_of_the_mean_size": 2.8, "mean_absolute_difference_in_changes_between_members_as_percent_of_their_mean_size": 8.5}, "PBEsol+SOC against r²SCAN": {"on_each_member's_sign": {"agree": 7, "disagree": 0}, "on_each_pair's_order": {"agree": 17, "disagree": 0, "too_close_to_tell": 4}, "mean_difference": -0.0856, "mean_absolute_difference_as_percent_of_the_mean_size": 16.2, "mean_absolute_difference_in_changes_between_members_as_percent_of_their_mean_size": 58.4}}}, {"quantity": "the ballistic conductance per area along [1-1-1], in 1/(fΩ m²)", "methods_and_checks": [{"for": ["0.22 nm, of Al3Os2"], "about": "Plane-wave DFT in VASP, for perfect, free-standing cuts through the crystal, relaxed in r²SCAN in their shortest repeat, and scaled to each other method's lattice. Sizes are nominal. The ballistic conductance counts the open channels at 300 K, and isn't a resistivity. It hasn't been checked against measurements."}, {"for": ["0.44 nm, of Al6Os4", "0.66 nm, of Al9Os6", "0.88 nm, of Al12Os8", "1.10 nm, of Al15Os10", "1.32 nm, of Al18Os12", "1.76 nm, of Al24Os16", "2.20 nm, of Al30Os20"], "about": "Plane-wave DFT in VASP, for perfect, free-standing cuts through the crystal, relaxed in r²SCAN in their shortest repeat, and scaled to each other method's lattice. PBEsol+SOC has spin–orbit coupling. Sizes are nominal. The ballistic conductance counts the open channels at 300 K, and isn't a resistivity. It hasn't been checked against measurements."}], "members": [{"member": "0.22 nm, of Al3Os2", "note": "It has moments in r²SCAN, unlike the bulk in these runs. r²SCAN tends to overestimate a metal's moments, so they may be too large or spurious.", "r²SCAN": 0.725, "PBEsol": 0.868, "RPBE": 0.799}, {"member": "0.44 nm, of Al6Os4", "r²SCAN": 0.378, "PBEsol": 0.458, "RPBE": 0.404, "PBEsol+SOC": 0.461}, {"member": "0.66 nm, of Al9Os6", "r²SCAN": 0.666, "PBEsol": 0.694, "RPBE": 0.659, "PBEsol+SOC": 0.514}, {"member": "0.88 nm, of Al12Os8", "r²SCAN": 0.523, "PBEsol": 0.561, "RPBE": 0.53, "PBEsol+SOC": 0.386}, {"member": "1.10 nm, of Al15Os10", "r²SCAN": 0.483, "PBEsol": 0.5, "RPBE": 0.482, "PBEsol+SOC": 0.379}, {"member": "1.32 nm, of Al18Os12", "r²SCAN": 0.434, "PBEsol": 0.448, "RPBE": 0.432, "PBEsol+SOC": 0.31}, {"member": "1.76 nm, of Al24Os16", "r²SCAN": 0.347, "PBEsol": 0.369, "RPBE": 0.352, "PBEsol+SOC": 0.28}, {"member": "2.20 nm, of Al30Os20", "r²SCAN": 0.306, "PBEsol": 0.316, "RPBE": 0.305, "PBEsol+SOC": 0.238}], "agreement": {"margin": 0.009, "all methods": {"on_each_member's_sign": {"agree": 8, "disagree": 0}, "on_each_pair's_order": {"agree": 24, "disagree": 3, "too_close_to_tell": 1}}, "PBEsol against r²SCAN": {"on_each_member's_sign": {"agree": 8, "disagree": 0}, "on_each_pair's_order": {"agree": 27, "disagree": 1}, "mean_difference": 0.044, "mean_absolute_difference_as_percent_of_the_mean_size": 9.1, "mean_absolute_difference_in_changes_between_members_as_percent_of_their_mean_size": 26.5}, "RPBE against r²SCAN": {"on_each_member's_sign": {"agree": 8, "disagree": 0}, "on_each_pair's_order": {"agree": 28, "disagree": 0}, "mean_difference": 0.0126, "mean_absolute_difference_as_percent_of_the_mean_size": 3.2, "mean_absolute_difference_in_changes_between_members_as_percent_of_their_mean_size": 14.7}, "PBEsol+SOC against r²SCAN": {"on_each_member's_sign": {"agree": 7, "disagree": 0}, "on_each_pair's_order": {"agree": 17, "disagree": 3, "too_close_to_tell": 1}, "mean_difference": -0.0813, "mean_absolute_difference_as_percent_of_the_mean_size": 23.4, "mean_absolute_difference_in_changes_between_members_as_percent_of_their_mean_size": 58.6}}}, {"quantity": "the excess energy over the bulk and any surplus element, for the nominal surface, as a mean of both faces, in J/m²", "methods_and_checks": [{"for": ["0.22 nm, of Al3Os2"], "about": "Plane-wave DFT in VASP, for perfect, free-standing cuts through the crystal, relaxed in r²SCAN in their shortest repeat, and scaled to each other method's lattice. Sizes are nominal. The ballistic conductance counts the open channels at 300 K, and isn't a resistivity. It hasn't been checked against measurements."}, {"for": ["0.44 nm, of Al6Os4", "0.66 nm, of Al9Os6", "0.88 nm, of Al12Os8", "1.10 nm, of Al15Os10", "1.32 nm, of Al18Os12", "1.76 nm, of Al24Os16", "2.20 nm, of Al30Os20"], "about": "Plane-wave DFT in VASP, for perfect, free-standing cuts through the crystal, relaxed in r²SCAN in their shortest repeat, and scaled to each other method's lattice. PBEsol+SOC has spin–orbit coupling. Sizes are nominal. The ballistic conductance counts the open channels at 300 K, and isn't a resistivity. It hasn't been checked against measurements."}], "members": [{"member": "0.22 nm, of Al3Os2", "note": "It has moments in r²SCAN, unlike the bulk in these runs. r²SCAN tends to overestimate a metal's moments, so they may be too large or spurious.", "r²SCAN": 2.33, "PBEsol": 2.42, "RPBE": 1.99}, {"member": "0.44 nm, of Al6Os4", "r²SCAN": 2.33, "PBEsol": 2.33, "RPBE": 1.94}, {"member": "0.66 nm, of Al9Os6", "r²SCAN": 2.35, "PBEsol": 2.37, "RPBE": 1.97}, {"member": "0.88 nm, of Al12Os8", "r²SCAN": 2.34, "PBEsol": 2.36, "RPBE": 1.95}, {"member": "1.10 nm, of Al15Os10", "r²SCAN": 2.36, "PBEsol": 2.37, "RPBE": 1.97}, {"member": "1.32 nm, of Al18Os12", "r²SCAN": 2.37, "PBEsol": 2.38, "RPBE": 1.98}, {"member": "1.76 nm, of Al24Os16", "r²SCAN": 2.37, "PBEsol": 2.4, "RPBE": 1.99}, {"member": "2.20 nm, of Al30Os20", "r²SCAN": 2.36, "PBEsol": 2.38, "RPBE": 1.98}], "agreement": {"margin": 0.03, "all methods": {"on_each_member's_sign": {"agree": 8, "disagree": 0}, "on_each_pair's_order": {"agree": 2, "disagree": 1, "too_close_to_tell": 25}}, "PBEsol against r²SCAN": {"on_each_member's_sign": {"agree": 8, "disagree": 0}, "on_each_pair's_order": {"agree": 2, "disagree": 1, "too_close_to_tell": 25}, "mean_difference": 0.025, "mean_absolute_difference_as_percent_of_the_mean_size": 1.1, "mean_absolute_difference_in_changes_between_members_as_percent_of_their_mean_size": null}, "RPBE against r²SCAN": {"on_each_member's_sign": {"agree": 8, "disagree": 0}, "on_each_pair's_order": {"agree": 2, "disagree": 0, "too_close_to_tell": 26}, "mean_difference": -0.38, "mean_absolute_difference_as_percent_of_the_mean_size": 16.2, "mean_absolute_difference_in_changes_between_members_as_percent_of_their_mean_size": null}}}]}